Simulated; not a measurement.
{"material": "Im-3m Ta(100) on Pnma LaYO₃(100)", "family": "metals on semiconductors and insulators", "design": {"substrate": "LaYO3", "film": "Ta", "fit": 1}, "method": "One abrupt interface between two stoichiometric slabs in vacuum, at 0 K, with the film strained to the substrate. Indices are on the axes of each space group's standard setting. Each crystal was relaxed beforehand in r²SCAN+rVV10 in VASP. The learned potential PET-MAD ranked its faces and endings, and with D3 chose the arrangement, and but for magnetic metals and some other magnets set the film's thinning and inner displacements and each slab's far face, which DFT holds as they are. r²SCAN+rVV10 in our DFT code (PAW, 480 eV, dipole correction) relaxed up to 6 Å on each side of the interface, and the same atoms of each slab alone, for up to three pairs of endings. The values are those of the pair with the highest work of separation less the cost of its two cuts, which is the potential's less what the bare slabs gain in DFT. Band edges are those of the unstrained bulk crystals in HSE06, plus any spin–orbit shift from r²SCAN in VASP, lined up by the atoms' potentials in each slab's middle, and followed to the interface along any field there.", "check_against_measurements": {"summary": "The barriers were compared with published measurements on 249 pairs, whatever face was measured and with a pair's two barriers related by its measured gap, and were 0.45 eV off for electrons and 0.53 for holes (root mean square), with the largest misses on wide gaps. Their differences between two substrates under one metal beat predicting none, though for electrons only narrowly without the gaps of over 5 eV, but those between two metals on one substrate didn't: they were 0.44 eV off against 0.38, though 70% of those measured at 0.2 eV or more had the right sign. The works were compared with those of 62 pairs, mostly from liquid drops on ceramics or glass and then raised by 28% (the median by which the solid metals' calculated surface energies exceed their liquids' measured surface tensions), and were 0.76 J/m² too high on average, most of all on nitrides, SiC and diamond, and their differences were worse than predicting none (1.04 against 0.54 J/m²). The dipole is unchecked. Where two metals' barriers were calculated to differ by 0.65 eV or more, the measured difference was typically a third of that, so a ranking of metals is the calculation's, and may not hold in real contacts. The 25 electron barriers that were calculated at 0.6 eV or less, with 1.5 eV or more for holes, were 0.5 eV too low on average. About a fifth of the library was added after this comparison: most of its magnets, ordered alloys and semimetals, every crystal of over 24 atoms, and those with Pr, Nd or a noble gas. Eleven electron barriers with those metals, seven of them Cr's, were then 0.77 eV off, or 0.43 without Cr on BN, which was 2.2 eV too low. Three more were stopped unfinished.", "properties": {"electron barrier": {"bar": "missed, with an error in a change of substrate of 0.63 eV, against a bar of 0.40 and 1.31 for predicting no change", "least_change_taken_as_resolved": "0.65 eV"}, "hole barrier": {"bar": "missed, with an error in a change of substrate of 0.80 eV, against a bar of 0.40 and 1.71 for predicting no change", "least_change_taken_as_resolved": "0.8 eV"}}, "failed": {"a barrier's change between two metals on one substrate": "an error of 0.44 eV, against a bar of 0.40 and 0.38 for predicting no change", "work of separation": "an error in a change of 1.04 J/m², against a bar of 0.45 and 0.54 for predicting no change"}}, "known_limit": "Against measurements of liquid metals on crystals with a gap, this method's works of separation did worse than predicting no change. They are those of ideal, clean faces, and can be many times the measured ones, above all on diamond, SiC and nitrides.", "warnings": ["Nothing tests how far the two crystals would react in time, or whether this interface could be grown. Other faces, endings or oxygen contents can give very different values."], "caution": "Some of these results are doubtful; see the notes after them.", "substrate": {"formula": "LaYO3", "space_group": "Pnma", "lattice_lengths_A": [6.075, 8.487, 5.868], "face": "(100)", "cells_in_the_ending": 1, "outer_planes_before_relaxing": "O₂, LaO at 0.8 Å, Y₂ at 1.2 Å, LaO at 1.5 Å", "on_the_relaxed_bare_face": "each element's outermost atom lies at a depth of 0.0 Å for O, 0.7 Å for La and 0.8 Å for Y", "hse06_gap_eV": 6.36, "r2scan_rvv10_gap_without_spin_orbit_coupling_eV": 4.99, "spin_orbit_coupling_included": true, "bare_ionisation_energy_eV": 6.53, "bare_electron_affinity_eV": 0.17}, "film": {"formula": "Ta", "space_group": "Im-3m", "lattice_lengths_A": [3.294, 3.294, 3.294], "face": "(100)", "cells_in_the_ending": 1, "outer_planes_before_relaxing": "Ta, Ta at 1.6 Å", "note": "The lattice lengths are the unstrained crystal's, and the bare levels the strained film's.", "bare_work_function_eV": 3.86}, "fit": "9 cells of Ta(100) on 2 of LaYO₃(100), with [031] along [01-1], in 99.6 Å² and 183 atoms; the film is strained by +4.6% and −2.5% in the plane and −1.1% along its normal", "values": {"electron_barrier_eV": 1.89, "hole_barrier_eV": 4.46, "work_of_separation_J_per_m2": 2.4, "shortest_distance_across_A": 1.99, "interface_dipole_eV": 1.8}, "standard_errors": {}, "definitions": {"electron_barrier_eV": "The substrate's conduction edge less the Fermi level.", "hole_barrier_eV": "The Fermi level less the substrate's valence edge.", "work_of_separation_J_per_m2": "The energy to part the interface into two relaxed slabs, with the film still strained.", "shortest_distance_across_A": "The shortest distance between an atom of the substrate and one of the film.", "interface_dipole_eV": "How far joining raises the film's levels against the substrate's, from where a common vacuum level puts them."}, "search": ["the learned potential PET-MAD, with D3's dispersion, relaxed 32 placings, and has a work of separation of 2.71 J/m² for this one", "LaYO₃ ends, before relaxing and in one cell of its face, in O₂, LaO at 0.8 Å, Y₂ at 1.2 Å, LaO at 1.5 Å"], "other_endings": [], "bonding": "shortest distance across 1.99 Å (Ta–O, the film's atom first); contacts within 1.17 times their covalent radii and 0.7 Å of both atoms' shortest: Ta–O 8.0 per nm² at 1.99–2.26 Å, Ta–La 2.0 per nm² at 3.26–4.06 Å, Ta–Y 2.0 per nm² at 3.37–3.94 Å", "structure": {"cell_A": [[5.868, 8.487, 0.0], [-5.868, 8.487, 0.0], [0.0, 0.0, 43.2]], "symbols": "O O O La Y Y La O O O O O O La Y Y La O O O O O O La Y Y La O O O O O O La Y Y La O O O O O O La Y Y La O O O O O O La Y Y La O O O O O O La Y Y La O O O O O O La Y Y La O O O O O O La Y Y La O O O O O O La Y Y La O O O O O O La Y Y La O O O O O O La Y Y La O O O Ta Ta Ta Ta Ta Ta Ta Ta Ta Ta Ta Ta Ta Ta Ta Ta Ta Ta Ta Ta Ta Ta Ta Ta Ta Ta Ta Ta Ta Ta Ta Ta Ta Ta Ta Ta Ta Ta Ta Ta Ta Ta Ta Ta Ta Ta Ta Ta Ta Ta Ta Ta Ta Ta Ta Ta Ta Ta Ta Ta Ta Ta Ta", "substrate_atoms": 120, "positions_from_the_learned_potential_A": [[-0.75, 12.59, 7.5], [-0.75, 8.62, 7.5], [-3.59, 10.61, 7.96], [-0.05, 6.36, 8.15], [-2.77, 8.58, 8.36], [-2.77, 12.63, 8.36], [0.06, 10.61, 8.45], [3.57, 6.36, 8.57], [1.27, 4.88, 9.52], [1.27, 7.86, 9.52], [-1.86, 12.18, 10.23], [-1.86, 9.03, 10.23], [0.77, 2.12, 10.91], [2.8, 6.37, 10.99], [-5.84, 8.5, 11.31], [0.03, 4.23, 11.31], [-2.85, 10.61, 11.67], [-0.72, 14.85, 11.61], [1.81, 4.83, 12.52], [1.81, 7.9, 12.52], [-1.13, 12.14, 13.2], [-1.13, 9.07, 13.2], [-3.7, 10.61, 14.01], [0.09, 6.37, 14.07], [-2.93, 8.49, 14.37], [2.93, 4.24, 14.37], [-0.09, 10.61, 14.68], [3.7, 6.37, 14.74], [1.13, 4.83, 15.55], [1.13, 7.9, 15.55], [-1.81, 12.14, 16.23], [-1.81, 9.07, 16.23], [0.76, 2.12, 17.05], [2.84, 6.37, 17.11], [0.0, 0.0, 17.41], [0.0, 4.24, 17.41], [-2.84, 10.61, 17.71], [-0.76, 14.85, 17.78], [1.81, 4.83, 18.59], [1.81, 7.9, 18.59], [-1.13, 12.14, 19.27], [-1.13, 9.07, 19.27], [-3.61, 10.63, 20.12], [0.12, 6.44, 20.12], [-2.92, 8.47, 20.45], [2.93, 4.28, 20.4], [-0.13, 10.59, 20.7], [3.68, 6.39, 20.75], [1.21, 5.04, 21.79], [1.02, 8.09, 21.62], [-1.69, 12.49, 22.31], [-1.62, 9.29, 22.09], [0.86, 2.19, 22.84], [2.98, 6.36, 23.06], [0.16, 0.25, 23.57], [-0.08, 4.14, 23.41], [-2.79, 10.79, 23.54], [0.2, 15.0, 24.09], [1.96, 4.23, 24.64], [1.8, 8.0, 24.25], [-0.75, 4.11, 7.5], [5.12, 8.62, 7.5], [2.28, 10.61, 7.96], [-0.05, 14.85, 8.15], [3.1, 8.58, 8.36], [-2.77, 4.14, 8.36], [0.06, 2.12, 8.45], [-2.29, 6.36, 8.57], [1.27, 13.36, 9.52], [-4.6, 7.86, 9.52], [-1.86, 3.69, 10.23], [4.01, 9.03, 10.23], [0.77, 10.61, 10.91], [-3.07, 6.37, 10.99], [0.03, 8.5, 11.31], [0.03, 12.72, 11.31], [3.02, 10.61, 11.67], [-0.72, 6.37, 11.61], [1.81, 13.32, 12.52], [-4.06, 7.9, 12.52], [-1.13, 3.66, 13.2], [4.74, 9.07, 13.2], [2.17, 10.61, 14.01], [0.09, 14.85, 14.07], [2.93, 8.49, 14.37], [-2.93, 4.24, 14.37], [-0.09, 2.12, 14.68], [-2.17, 6.37, 14.74], [1.13, 13.32, 15.55], [-4.74, 7.9, 15.55], [-1.81, 3.66, 16.23], [4.06, 9.07, 16.23], [0.76, 10.61, 17.05], [-3.03, 6.37, 17.11], [0.0, 8.49, 17.41], [0.0, 12.73, 17.41], [3.03, 10.61, 17.71], [-0.76, 6.37, 17.78], [1.81, 13.32, 18.59], [-4.06, 7.9, 18.59], [-1.13, 3.66, 19.27], [4.74, 9.07, 19.27], [2.2, 10.6, 20.2], [0.11, 14.83, 20.14], [2.94, 8.49, 20.42], [-2.9, 4.23, 20.49], [-0.06, 2.09, 20.64], [-2.1, 6.36, 21.0], [1.14, 13.28, 21.71], [-4.73, 7.87, 21.64], [-1.7, 3.36, 22.2], [4.08, 8.72, 22.43], [0.09, 10.5, 24.02], [-3.29, 6.3, 23.22], [-0.28, 8.26, 23.5], [0.01, 12.79, 23.71], [2.69, 10.3, 23.58], [-0.93, 6.17, 24.11], [2.2, 12.6, 24.24], [-3.4, 8.48, 24.2], [4.24, 9.66, 35.7], [-5.21, 9.19, 34.28], [4.25, 9.66, 32.62], [-5.21, 9.19, 30.98], [4.26, 9.68, 29.37], [-5.18, 9.13, 27.71], [4.41, 9.74, 26.33], [0.98, 3.06, 35.7], [-2.6, 11.07, 34.28], [0.99, 3.06, 32.62], [-2.6, 11.07, 30.98], [1.0, 3.04, 29.39], [-2.61, 11.1, 27.65], [1.0, 3.1, 26.23], [-2.28, 13.43, 35.7], [0.01, 12.96, 34.28], [-2.27, 13.43, 32.62], [0.01, 12.96, 30.98], [-2.26, 13.41, 29.38], [-0.04, 12.9, 27.54], [3.3, 4.93, 26.11], [0.33, 15.32, 35.7], [-3.25, 6.36, 34.28], [0.34, 15.32, 32.62], [-3.25, 6.36, 30.98], [0.32, 15.28, 29.35], [-3.31, 6.39, 27.6], [0.12, 15.22, 26.1], [-2.93, 8.72, 35.7], [-0.65, 8.24, 34.28], [-2.92, 8.72, 32.62], [-0.64, 8.25, 30.98], [-2.93, 8.7, 29.34], [-0.6, 8.22, 27.64], [-2.93, 8.7, 26.1], [-0.32, 10.6, 35.7], [1.96, 10.13, 34.28], [-0.32, 10.6, 32.62], [1.96, 10.13, 30.98], [-0.31, 10.59, 29.32], [1.99, 10.15, 27.61], [-0.32, 10.46, 26.06], [2.29, 12.49, 35.7], [-1.3, 3.53, 34.28], [2.29, 12.49, 32.62], [-1.29, 3.53, 30.98], [2.27, 12.5, 29.33], [-1.23, 3.59, 27.73], [2.4, 12.55, 26.18], [-0.97, 5.89, 35.7], [1.31, 5.41, 34.28], [-0.97, 5.89, 32.62], [1.31, 5.42, 30.98], [-1.01, 5.92, 29.38], [1.28, 5.43, 27.84], [-0.97, 5.98, 26.14], [1.63, 7.77, 35.7], [3.92, 7.3, 34.28], [1.64, 7.77, 32.62], [3.92, 7.3, 30.98], [1.65, 7.81, 29.38], [3.91, 7.28, 27.76], [1.75, 7.77, 26.19]], "relaxed_positions_A": [[-0.75, 12.59, 7.5], [-0.75, 8.62, 7.5], [-3.59, 10.61, 7.96], [-0.05, 6.36, 8.15], [-2.77, 8.58, 8.36], [-2.77, 12.63, 8.36], [0.06, 10.61, 8.45], [3.57, 6.36, 8.57], [1.27, 4.88, 9.52], [1.27, 7.86, 9.52], [-1.86, 12.18, 10.23], [-1.86, 9.03, 10.23], [0.77, 2.12, 10.91], [2.8, 6.37, 10.99], [-5.84, 8.5, 11.31], [0.03, 4.23, 11.31], [-2.85, 10.61, 11.67], [-0.72, 14.85, 11.61], [1.81, 4.83, 12.52], [1.81, 7.9, 12.52], [-1.13, 12.14, 13.2], [-1.13, 9.07, 13.2], [-3.7, 10.61, 14.01], [0.09, 6.37, 14.07], [-2.93, 8.49, 14.37], [2.93, 4.24, 14.37], [-0.09, 10.61, 14.68], [3.7, 6.37, 14.74], [1.13, 4.83, 15.55], [1.13, 7.9, 15.55], [-1.81, 12.14, 16.23], [-1.81, 9.07, 16.23], [0.76, 2.12, 17.05], [2.84, 6.37, 17.11], [0.0, 0.0, 17.41], [0.0, 4.24, 17.41], [-2.84, 10.61, 17.71], [-0.76, 14.85, 17.78], [1.81, 4.83, 18.59], [1.81, 7.9, 18.59], [-1.13, 12.14, 19.27], [-1.13, 9.07, 19.27], [-3.64, 10.63, 20.07], [0.12, 6.45, 20.15], [-2.92, 8.49, 20.48], [2.93, 4.27, 20.44], [-0.11, 10.61, 20.74], [3.69, 6.38, 20.78], [1.19, 5.03, 21.72], [0.99, 8.18, 21.59], [-1.64, 12.41, 22.26], [-1.61, 9.3, 22.08], [0.91, 2.18, 22.84], [3.11, 6.34, 23.2], [0.22, 0.24, 23.61], [-0.01, 4.17, 23.41], [-2.75, 10.82, 23.63], [0.23, 14.99, 24.11], [1.96, 4.27, 24.6], [1.8, 7.98, 24.24], [-0.75, 4.11, 7.5], [5.12, 8.62, 7.5], [2.28, 10.61, 7.96], [-0.05, 14.85, 8.15], [3.1, 8.58, 8.36], [-2.77, 4.14, 8.36], [0.06, 2.12, 8.45], [-2.29, 6.36, 8.57], [1.27, 13.36, 9.52], [-4.6, 7.86, 9.52], [-1.86, 3.69, 10.23], [4.01, 9.03, 10.23], [0.77, 10.61, 10.91], [-3.07, 6.37, 10.99], [0.03, 8.5, 11.31], [0.03, 12.72, 11.31], [3.02, 10.61, 11.67], [-0.72, 6.37, 11.61], [1.81, 13.32, 12.52], [-4.06, 7.9, 12.52], [-1.13, 3.66, 13.2], [4.74, 9.07, 13.2], [2.17, 10.61, 14.01], [0.09, 14.85, 14.07], [2.93, 8.49, 14.37], [-2.93, 4.24, 14.37], [-0.09, 2.12, 14.68], [-2.17, 6.37, 14.74], [1.13, 13.32, 15.55], [-4.74, 7.9, 15.55], [-1.81, 3.66, 16.23], [4.06, 9.07, 16.23], [0.76, 10.61, 17.05], [-3.03, 6.37, 17.11], [0.0, 8.49, 17.41], [0.0, 12.73, 17.41], [3.03, 10.61, 17.71], [-0.76, 6.37, 17.78], [1.81, 13.32, 18.59], [-4.06, 7.9, 18.59], [-1.13, 3.66, 19.27], [4.74, 9.07, 19.27], [2.22, 10.6, 20.14], [0.11, 14.82, 20.18], [2.94, 8.48, 20.47], [-2.89, 4.22, 20.5], [-0.07, 2.09, 20.68], [-2.11, 6.37, 20.98], [1.14, 13.25, 21.7], [-4.72, 7.87, 21.64], [-1.68, 3.4, 22.2], [4.15, 8.76, 22.41], [0.03, 10.5, 24.1], [-3.26, 6.26, 23.24], [-0.27, 8.27, 23.51], [0.02, 12.77, 23.73], [2.79, 10.3, 23.65], [-0.92, 6.17, 24.11], [2.2, 12.6, 24.27], [-3.29, 8.46, 24.22], [4.24, 9.65, 35.74], [-5.21, 9.18, 34.32], [4.25, 9.66, 32.66], [-5.2, 9.18, 31.02], [4.26, 9.66, 29.4], [-5.15, 9.13, 27.73], [4.46, 9.72, 26.39], [0.98, 3.05, 35.74], [-2.6, 11.07, 34.32], [0.99, 3.05, 32.66], [-2.6, 11.07, 31.02], [1.01, 3.04, 29.41], [-2.59, 11.05, 27.68], [0.95, 3.17, 26.29], [-2.28, 13.43, 35.74], [0.01, 12.95, 34.32], [-2.27, 13.43, 32.66], [0.01, 12.96, 31.02], [-2.27, 13.42, 29.42], [-0.05, 12.92, 27.67], [3.29, 4.88, 26.14], [0.33, 15.31, 35.74], [-3.25, 6.35, 34.32], [0.34, 15.31, 32.66], [-3.25, 6.35, 31.02], [0.31, 15.28, 29.38], [-3.29, 6.35, 27.69], [0.15, 15.18, 26.16], [-2.93, 8.71, 35.74], [-0.64, 8.24, 34.32], [-2.92, 8.71, 32.66], [-0.64, 8.24, 31.02], [-2.93, 8.71, 29.36], [-0.62, 8.24, 27.67], [-2.95, 8.59, 26.17], [-0.32, 10.6, 35.74], [1.96, 10.13, 34.32], [-0.31, 10.6, 32.66], [1.97, 10.13, 31.02], [-0.31, 10.59, 29.34], [2.02, 10.14, 27.68], [-0.25, 10.54, 26.17], [2.29, 12.48, 35.74], [-1.3, 3.52, 34.32], [2.29, 12.48, 32.66], [-1.29, 3.53, 31.02], [2.27, 12.49, 29.37], [-1.28, 3.61, 27.79], [2.32, 12.53, 26.25], [-0.97, 5.88, 35.74], [1.31, 5.41, 34.32], [-0.97, 5.88, 32.66], [1.32, 5.41, 31.02], [-0.98, 5.91, 29.4], [1.28, 5.46, 27.85], [-0.94, 5.97, 26.17], [1.64, 7.77, 35.74], [3.92, 7.3, 34.32], [1.64, 7.77, 32.66], [3.92, 7.3, 31.02], [1.65, 7.8, 29.39], [3.91, 7.28, 27.78], [1.74, 7.77, 26.23]], "largest_force_eV_per_A": 0.075}, "notes_on_the_results": {"warnings": ["The joined cell has rearranged, moving an atom of O in LaYO₃ by 1.2 Å, and another search could end elsewhere."]}, "run_times": ["structure search with the learned potential PET-MAD and D3 (183 atoms): 314 s on 16 vCPUs (AMD EPYC).", "r²SCAN+rVV10 potentials and edges of a bulk crystal in our DFT code (20 atoms): 8 s on 16 vCPUs (AMD EPYC).", "HSE06 band edges of a bulk crystal in our DFT code (20 atoms): 29 s on 60 vCPUs (AMD EPYC).", "r²SCAN+rVV10 relaxation of a slab in our DFT code, 3 runs (63 to 183 atoms): 120 to 1,531 s each on 16 vCPUs (Intel Xeon).", "r²SCAN+rVV10 single point of a slab in our DFT code (183 atoms): 337 s on 60 vCPUs (Intel Xeon).", "r²SCAN+rVV10 single point of a slab in our DFT code, 2 runs (63 to 120 atoms): 82 to 279 s each on 16 vCPUs (Intel Xeon)."]}